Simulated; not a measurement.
{"formula": "InRuI6", "space_group": "C2", "property": "magnetic ground state among collinear orders", "method": {"name": "r²SCAN+rVV10", "program": "dft", "known_error": "On insulators without a U in our tests, it told rightly whether a magnet has a net moment or is an antiferromagnet in 124 of 135, missed measured ordered moments by 0.4 μB on average, and gave an order to 9 of 22 that really have none. Its competing phases and elements may have used any of our builds. Put on one zero, their energies agreed within 0.13 meV per atom in nine of ten, but about one magnetic run in fifty ended in another state."}, "notes": ["The moments are spins alone, and a site's is that within a sphere whose radius is about 0.4 of its atom's shortest bond. That holds only a third to three quarters of a 4d or 5d ion's spin.", "A label such as I1 counts that element's sites, in the structure's order.", "The values with spin–orbit coupling rest on a further run, with no atom moved and the spins started along c. All the others leave it out.", "The ground state's two gaps alone don't show whether spin–orbit coupling has inverted the bands.", "Without a U, the gap in r²SCAN+rVV10 of a compound with moments on an open d shell can be several times too narrow.", "The magnetic orders were compared without spin–orbit coupling, which is strong on Ru, and can change which is lowest."], "caution": "Some of these results are doubtful; see the notes after them.", "structure": {"cell": {"a": 7.084, "b": 12.358, "c": 6.996, "beta": 108.96}, "sites": [["In", "2a", 0, 0, 0], ["Ru", "2a", 0, 0.6706, 0], ["I", "4c", 0.2257, 0.8231, 0.2438], ["I", "4c", 0.2337, 0.6673, 0.764], ["I", "4c", 0.2333, 0.5154, 0.2403]], "relaxed_in": "r²SCAN+rVV10", "starting_structure": "a guess, made by putting other elements into another crystal's structure, and relaxing or resizing it with learned potentials"}, "values": {"magnetic_order": "ferromagnetic", "kind_of_order_is_decided_in_this_method": false, "net_moment_μB_per_formula_unit": 1.0, "magnetisation_T": 0.04, "site_moments_μB": {"Ru": 0.73, "I1": [0.05, -0.01], "I2": [0.06, 0.01]}, "with_spin_orbit": {"sizes_of_spin_moments_μB": {"Ru": 0.71}, "net_spin_moment_μB_per_formula_unit": 0.97}, "without_it_on_the_same_k_points": {"sizes_of_spin_moments_μB": {"Ru": 0.73}, "net_spin_moment_μB_per_formula_unit": 1.0}, "list_of_orders_from_another_structure_or_filling": [{"order": "spins opposed in all of the Ru–Ru pairs at 6.96 Å and none at 7.10 Å", "energy_meV_per_magnetic_atom": -1.6}, {"order": "spins opposed in all of the Ru–Ru pairs at 6.96 Å and half at 7.10 Å", "energy_meV_per_magnetic_atom": -1.3}, {"order": "parallel spins", "energy_meV_per_magnetic_atom": 0}, {"order": "spins opposed in all of the Ru–Ru pairs at 6.96 Å and all at 7.10 Å", "energy_meV_per_magnetic_atom": 2.4}]}, "ground_state": {"method": "r²SCAN+rVV10", "program": "dft", "energy_above_hull_meV_per_atom": 2}, "notes_on_the_results": {"notes": ["By their coarse meshes of k-points, the list's energies can be several meV off.", "The runs in the list of orders had another structure, spin state or filling of the orbitals than the ground state, so their energies don't measure the coupling of its spins.", "The magnetic order is undecided, since an order that lay near or below parallel spins in rougher runs has no final run on this structure. The values are for the lowest that has one.", "This is the lowest state found from seven collinear starts. The list's distances and energies, per Ru, are from rougher runs with fewer k-points, on the structure to which parallel spins first relaxed. With the two compared states relaxed and with the full k-points, the best other state (spins opposed in none of the pairs at 6.96 Å and half at 7.10 Å) lies 2.8 meV per Ru higher. The list leaves out further states, from +2.7 up.", "Parallel spins gain 21 meV per Ru by a distortion that changes the crystal's symmetry, to which an opposed order led.", "A distortion to a lower symmetry strains the crystal by up to 0.8% and shifts atoms by up to 0.05 Å, which is averaged out in the structure that is given. Before that averaging, Ru has 6 I at 2.65 to 2.74 Å.", "Another order, which lay 1.6 meV per Ru below parallel spins in the rougher runs, has no final run on this state's structure. So their lead may be smaller."]}}